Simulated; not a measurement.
{"reaction": "MoI6 + NH3 → MoI5(NH2) + HI", "what": "Exchange of I in molybdenum hexaiodide with NH3, in the gas", "ligands": {"NH2": "amido"}, "about": "Each species is calculated as one uncharged molecule in vacuum, in its lowest form found, whatever its form in a real solid, liquid or vapour. Molecules are chosen to fill series, and some have never been made.", "series": ["Exchange of X in MoX6 with NH3, in the gas"], "method": {"program": "The DFT code, in Gaussian basis sets, with all electrons and scalar relativity (X2C).", "structures": "Shapes, conformers and spins were searched with the learned potential OrbMol-v2. The lowest few of each spin were then relaxed in PBE0-D3(BJ), which also gave the harmonic vibrations. That used x2c-TZVPPall on C and H, and the energies' basis on other atoms."}, "no_result": "No intact minimum of MoI6 was found: in PBE0-D3(BJ) it rearranged as it relaxed, with 2 I–I bonds formed. No intact minimum of MoI5(NH2) was found: in PBE0-D3(BJ) it rearranged as it relaxed, with 1 I–I bond formed.", "run_times": ["search over shapes, conformers and spins, with the learned potential OrbMol-v2, 4 runs (2 to 9 atoms): 10 to 30 s each on 4 vCPUs (AMD EPYC, Intel Xeon).", "PBE0-D3(BJ) relaxations and vibrations, in the DFT code, 2 runs (7 to 9 atoms): 5,183 to 6,157 s each on 8 vCPUs (AMD EPYC).", "PBE0-D3(BJ) relaxations and vibrations, in the DFT code, 2 runs (2 to 4 atoms): 7 to 9 s each on 4 vCPUs (AMD EPYC).", "single points in four functionals, with PBE0's charges and bond orders, in the DFT code, 2 runs (2 to 4 atoms): 8 to 15 s each on 4 vCPUs (AMD EPYC)."]}